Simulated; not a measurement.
{"formula": "Cs2CaP2O6", "space_group": "R-3m", "property": "Bader charges", "method": {"name": "r²SCAN, with Bader's analysis of the density", "program": "our DFT code", "known_error": "In our tests on over 100 crystals, our DFT code's and VASP's mean charges of an element differed by 0.01 e in the median, and by about 0.3 e at most, in perchlorates, where our DFT code's match a calculation with all the electrons."}, "notes": ["A Bader charge is not an oxidation state: in a salt it's usually smaller, and in an alloy it also counts how the atoms share the space.", "Our own script averages the atoms' charges, and gives any maximum of the density on a bond between two like atoms of a non-metal or metalloid to those atoms.", "The remaining notes are on the crystal's structure and ground state.", "The gap in r²SCAN is typically 20 to 30% too narrow, by our tests."], "structure": {"cell": {"a": 6.045, "c": 17.112}, "sites": [["Cs", "6c", 0, 0, 0.2274], ["Ca", "3a", 0, 0, 0], ["P", "6c", 0, 0, 0.435], ["O", "18h", 0.1407, 0.8593, 0.5907]], "relaxed_in": "r²SCAN", "starting_structure": "a guess, made by putting other elements into another crystal's structure, and relaxing or resizing it with learned potentials"}, "values": {"mean_charges_e": {"Cs": 0.86, "Ca": 1.69, "P": 3.02, "O": -1.57}, "mean_basin_volumes_Å3": {"Cs": 30.2, "Ca": 12.4, "P": 5.5, "O": 16.1}}, "ground_state": {"method": "r²SCAN", "program": "our DFT code", "energy_above_hull_meV_per_atom": 9, "magnetic_order": "none"}, "run_times": {"this_property": ["Our DFT code, r²SCAN single point with Bader charges (11 atoms, 6×6×6 k-mesh): 17 s on 4 vCPUs (AMD EPYC)."]}}